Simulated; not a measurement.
{"reaction": "ScCl3 + BBr3 → ScBrCl2 + BBr2Cl", "what": "Exchange of ligands in the gas: Cl on Sc changes places with Br on the B of BBr3.", "about": "One reaction of two uncharged molecules in the gas. The first is a precursor for atomic layer or chemical vapour deposition, a fragment of one or the product of its earlier exchanges, and the other a co-reactant, etchant, by-product or radical that it may meet. Such reactions run where doses overlap, and are only analogues of those on a surface. The reaction was listed by rule, so the same pair may react faster in another way, and its molecules may never have been made. Each is taken as a monomer, though some, such as BH3 and many of Al's, dimerise. Formulas show which atoms are joined, and no multiple bonds.", "method": {"program": "PySCF 2.15.1, in Gaussian basis sets with density fitting. Elements beyond Kr have scalar-relativistic core potentials, and lighter ones no relativity.", "search": "The learned potential OrbMol-v2 searched each molecule's shapes, conformers and spins. It sought the path from random guesses with the bonds half made, and by drawing the free molecules together, and followed each saddle down on both sides. Isomers of one complex are taken to interconvert freely.", "structures": "The lowest few forms of each molecule and the lowest path's saddles were relaxed in ωB97X-D3(BJ), in def2-TZVP with def2-SVP on C and H. So were that path's intermediates, and the reactants' complex and the deepest one where the potential binds them by over 34 kJ/mol, in one whole spin. That functional also gave the harmonic vibrations (by finite differences), the dipoles, the Mayer bond orders and the Hirshfeld charges, whose free atoms are spherical, spin-restricted Hartree–Fock ones.", "energies": "Single points on those structures in def2-TZVPD, with no counterpoise correction. ωB97M-V is the main method, and each molecule has the spin that is lowest in it. Open shells are unrestricted, and so is a singlet saddle, pair's complex or molecule with a partly filled d shell, where ωB97X-D3(BJ) finds that lower. Those states were tested for stability only in that functional, from which the others start. The d⁰ molecules of Cr, Ru and Os were tested too, unless a doubt says otherwise, but are taken as open shells only where all four functionals prefer that by 8 kJ/mol or more, since exact exchange favours it. Other singlet molecules are restricted and untested. r²SCAN has no exact exchange, and usually puts barriers too low. Spin–orbit coupling is left out, but for the levels of free O, OH and halogen atoms, which are from separate first-order PBE0 runs in our DFT code.", "CCSD(T)": "On restricted Hartree–Fock orbitals with a frozen core, in def2-TZVPP, plus MP2's change on going to def2-QZVPP. It isn't extrapolated to a complete basis. Transition metals' outer s and p shells, and the d shells of Ga to Br and In to I, are correlated in these valence bases with no counterpoise correction, which overbinds their saddles and complexes (by up to 26 kJ/mol, or 39%, in a few tests in MP2).", "thermal_terms": "Ideal gases at 1 bar, of rigid rotors with unscaled harmonic vibrations, each in one conformer. The entropy of modes under about 100 cm⁻¹ is damped by Grimme's formula. All the methods share these terms.", "rates": "Transition-state theory from the free reactants over each saddle, with Eckart's tunnelling. That is in series with their meeting, as hard spheres 5 Å across, and with the products' parting, by detailed balance with such a meeting (or for a single product, with its falling apart at kT/h). They're forward rates, in the limit of high pressure, with any complex in a steady state. An error of 10 kJ/mol changes one eightfold at 300 °C. The shared entropies' error can be tenfold too, and isn't in the spread."}, "known_errors": ["Against measurements on small molecules, ωB97M-V missed three of our five marks. Its reaction enthalpies are off by 7 kJ/mol on average (8%) in 27 cases with no transition metal, which passed, and by 20 (24%) in 14 with one, which missed. Its 16 rates of abstraction are off threefold on average, which passed. Its 12 other rates are off twentyfold, and their changes between like cases by 106%, which missed. The worst are its only two of transition metals: Ti(NMe2)4 with NH3 is ten million times too slow, for no known reason, and Fe(CO)4 with H2, which changes spin, 20,000 times too fast. Its 20 activation energies are off by 7 kJ/mol (42%), which missed. In that order CCSD(T), which lacks that Ti case, is off by 6%, 16%, elevenfold, eightfold and 21%. Four more cases have no calculated rate. Nearly all the rates are of silanes and germanes, and none is of Mo, W, Ru, Rh or Ir, nor of an exchange between centres, a silylation, an addition to an oxo or a transfer of O.", "In 47 random cases with a rate, most of them small, a separate search from other random starts gave one over ten times higher in 1 (2%), by 300,000 times, and over ten times lower in 2.", "DFT refines only the potential's lowest saddle for a stage, unless that fails. "], "molecules": {"ScCl3": {"spin": "singlet", "reacting_bonds": ["Sc–Cl 2.27 Å, order 1.09"], "charges_e": ["Sc +0.70"], "dipole_D": 0.01, "symmetry_number": 6}, "BBr3": {"spin": "singlet", "reacting_bonds": ["B–Br 1.89 Å, order 1.38"], "charges_e": ["B +0.09"], "dipole_D": 0.0, "symmetry_number": 6}, "ScBrCl2": {"spin": "singlet", "reacting_bonds": ["Sc–Br 2.42 Å, order 1.09"], "charges_e": ["Sc +0.66"], "dipole_D": 0.04, "symmetry_number": 2}, "BBr2Cl": {"spin": "singlet", "reacting_bonds": ["B–Cl 1.73 Å, order 1.36"], "charges_e": ["B +0.11"], "dipole_D": 0.04, "symmetry_number": 2}}, "reaction_enthalpy_at_298_K_kJ_mol": {"ωB97M-V": -12.1, "PW6B95-D3(BJ)": -12.2, "PBE0-D3(BJ)": -12.0, "r²SCAN-D4": -12.1, "CCSD(T)": -10.7, "range": "1.5 kJ/mol, 13% of their mean size", "signs": "agree"}, "of_which_zero_point_kJ_mol": 0.7, "reaction_entropy_at_298_K_J_mol_K": 16.6, "ωB97M-V_reaction_free_energy_at_1_bar_kJ_mol": {"100 °C": -18.2, "200 °C": -19.8, "300 °C": -21.4, "400 °C": -22.9}, "paths": [{"whole_spin": "singlet", "tries": 64, "path": "The lowest found. A lower one may exist.", "stages": [{"no_barrier": "On the potential the free reactants can fall together into the products' complex with no barrier. ωB97X-D3(BJ) single points at 20 places on that approach, from +0 to -117 kJ/mol over those molecules in their lowest spins, show none over 4 kJ/mol, though one between two of them wouldn't show, and that functional and basis tend to bind more than ωB97M-V does."}], "lowest_complexes_found": [{"what": "an intermediate with both the old and the new bonds, off the path that was found", "enthalpy_over_the_free_reactants_at_298_K_kJ_mol": {"ωB97M-V": -71.9, "PW6B95-D3(BJ)": -76.4, "PBE0-D3(BJ)": -76.7, "r²SCAN-D4": -66.5, "range": "10.2 kJ/mol, 14% of their mean size", "signs": "agree"}, "entropy_at_298_K_J_mol_K": -170.3, "parting": ["Sc–Cl 2.73 Å, order 0.33", "B–Br 2.08 Å, order 0.91"], "forming": ["Sc–Br 2.67 Å, order 0.52", "B–Cl 1.84 Å, order 1.06"], "other_bonds_between_the_two": ["Sc–Br 2.67 Å, order 0.52"], "charge_on_the_first_reactants_atoms_e": -0.05}, {"what": "the reactants' complex", "enthalpy_over_the_free_reactants_at_298_K_kJ_mol": {"ωB97M-V": -55.4, "PW6B95-D3(BJ)": -57.3, "PBE0-D3(BJ)": -56.2, "r²SCAN-D4": -53.9, "range": "3.4 kJ/mol, 6% of their mean size", "signs": "agree"}, "entropy_at_298_K_J_mol_K": -147.8, "parting": ["Sc–Cl 2.30 Å, order 1.00", "B–Br 1.96 Å, order 1.08"], "forming": ["Sc–Br 2.73 Å, order 0.42", "B–Cl 3.21 Å, order 0.06"], "charge_on_the_first_reactants_atoms_e": -0.31}]}], "rates": {"no_saddle": "The methods enter only by the reaction's free energy, so their agreement says nothing of the rate's error.", "°C": [100, 200, 300, 400], "log10_rate_constant_cm3_per_molecule_and_s": {"hard spheres": [-9.6, -9.6, -9.6, -9.5]}, "ωB97M-V_log10_chance_per_collision": [0.0, 0.0, 0.0, 0.0], "ωB97M-V_limited_at_300_°C_by": "the reactants' meeting, so this is only a ceiling, and the need to line up can make the real rate far lower"}, "run_times": ["search over shapes, conformers and spins, with the learned potential OrbMol-v2, 4 runs (4 atoms): 12 to 14 s each on 4 vCPUs (AMD EPYC).", "ωB97X-D3(BJ) relaxations and vibrations, and single points in four functionals, in PySCF, 4 runs (4 atoms): 77 to 137 s each on 8 vCPUs (AMD EPYC, Intel Xeon).", "search for a reaction's path, with the learned potential OrbMol-v2 (8 atoms): 104 s on 16 vCPUs (AMD EPYC).", "ωB97X-D3(BJ) single points along a path, in PySCF (8 atoms): 723 s on 16 vCPUs (Intel Xeon).", "ωB97X-D3(BJ) relaxation of a complex, its vibrations, and single points in four functionals, in PySCF, 2 runs (8 atoms): 1,635 to 2,012 s each on 16 vCPUs (AMD EPYC, Intel Xeon).", "CCSD(T) in a triple-zeta basis, and MP2 in that and a quadruple-zeta one, in PySCF, 4 runs (4 atoms): 172 to 298 s each on 8 vCPUs (AMD EPYC, Intel Xeon)."]}